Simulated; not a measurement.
{"material": "F-43m BAs(111)B on Cmcm BaZnOS(110)", "family": "junctions of semiconductors and insulators", "design": {"substrate": "BaZnOS", "film": "BAs", "fit": 1}, "method": "One abrupt interface between two stoichiometric slabs in vacuum, at 0 K, with the film strained to the substrate. Indices are on the axes of each space group's standard setting. Each crystal was relaxed beforehand in r²SCAN+rVV10 in VASP. The learned potential PET-MAD ranked its faces and endings, and with D3 chose the arrangement, and but for magnetic metals and some other magnets set the film's thinning and inner displacements and each slab's far face, which DFT holds as they are. r²SCAN+rVV10 in our DFT code (PAW, 480 eV, dipole correction) relaxed up to 6 Å on each side of the interface, and the same atoms of each slab alone, for up to three pairs of endings. The values are those of the pair with the highest work of separation less the cost of its two cuts, which is the potential's less what the bare slabs gain in DFT. Band edges are those of the unstrained bulk crystals in HSE06, plus any spin–orbit shift from r²SCAN in VASP, lined up by the atoms' potentials in each slab's middle, and followed to the interface along any field there.", "check_against_measurements": {"summary": "The valence offsets were compared with published measurements on 103 pairs, whatever face was measured, and the conduction offsets on 40, many of them derived from measured gaps. They were 0.91 and 0.93 eV off (root mean square). Half of the valence offsets were within 0.38 eV, but 19 missed by over 1 eV, and the worst by 3.9 eV. Sorted afterwards, those with a face that is said to be made neutral by a partly filled plane, or with a warning of a field, did no better than predicting no change, and those with a gap of over 6 eV were about 1.2 eV off. The work and the dipole are unchecked. About a fifth of the library was added after this comparison: most of its magnets, ordered alloys and semimetals, every crystal of over 24 atoms, and those with Pr, Nd or a noble gas.", "properties": {"valence offset": {"bar": "missed, with a mean error in a change of 0.92 eV, against a bar of 0.35 and 1.76 for predicting no change", "least_change_taken_as_resolved": "0.95 eV"}, "conduction offset": {"bar": "missed, with a mean error in a change of 0.70 eV, against a bar of 0.35 and 1.42 for predicting no change", "least_change_taken_as_resolved": "0.95 eV"}}}, "known_limit": "Our DFT code often warns that a k-mesh, which is shifted off Γ, lacks the crystal's symmetry. For 107 bulk crystals with that warning, the HSE06 gaps were within 0.1 eV of VASP's. Its effect on the slabs is untested.", "warnings": ["Nothing tests how far the two crystals would react in time, or whether this interface could be grown. Other faces, endings or oxygen contents can give very different values."], "caution": "Some of these results are doubtful; see the notes after them.", "substrate": {"formula": "BaZnOS", "space_group": "Cmcm", "lattice_lengths_A": [3.932, 12.838, 6.094], "face": "(110)", "cells_in_the_ending": 1, "outer_planes_before_relaxing": "Zn, O₂ at 0.4 Å, Zn at 0.7 Å, S at 1.5 Å", "on_the_relaxed_bare_face": "each element's outermost atom lies at a depth of 0.0 Å for Zn, 0.4 Å for O, 1.1 Å for S and 1.5 Å for Ba", "hse06_gap_eV": 3.38, "r2scan_rvv10_gap_without_spin_orbit_coupling_eV": 2.62, "spin_orbit_coupling_included": true, "bare_ionisation_energy_eV": 5.3, "bare_electron_affinity_eV": 1.92}, "film": {"formula": "BAs", "space_group": "F-43m", "lattice_lengths_A": [4.78, 4.78, 4.78], "face": "(111)B", "cells_in_the_ending": 4, "outer_planes_before_relaxing": "B, As₄ at 2.1 Å, B₄ at 2.8 Å", "on_the_relaxed_bare_face": "each element's outermost atom lies at a depth of 0.0 Å for B and 0.5 Å for As", "note": "The lattice lengths are the unstrained crystal's, and the bare levels the strained film's.", "hse06_gap_eV": 1.75, "r2scan_rvv10_gap_without_spin_orbit_coupling_eV": 1.34, "spin_orbit_coupling_included": true, "bare_ionisation_energy_eV": 5.42, "bare_electron_affinity_eV": 3.67}, "fit": "8 cells of BAs(111)B on 2 of BaZnOS(110), with [10-1] along [1-10], in 81.8 Å² and 208 atoms; the film is strained by +4.1% and −0.7% in the plane and −0.2% along its normal", "values": {"valence_offset_eV": 1.82, "conduction_offset_eV": 0.19, "work_of_separation_J_per_m2": 2.62, "shortest_distance_across_A": 1.35, "interface_dipole_eV": 1.94, "alignment": "staggered (type II), with the lower conduction edge in BaZnOS and the higher valence edge in BAs"}, "standard_errors": {}, "definitions": {"valence_offset_eV": "The film's valence edge less the substrate's.", "conduction_offset_eV": "The film's conduction edge less the substrate's.", "work_of_separation_J_per_m2": "The energy to part the interface into two relaxed slabs, with the film still strained.", "shortest_distance_across_A": "The shortest distance between an atom of the substrate and one of the film.", "interface_dipole_eV": "How far joining raises the film's levels against the substrate's, from where a common vacuum level puts them."}, "search": ["the learned potential PET-MAD, with D3's dispersion, relaxed 48 placings of 6 pairs of endings, and has a work of separation of 2.05 J/m² for this one", "BaZnOS ends, before relaxing and in one cell of its face, in Zn, O₂ at 0.4 Å, Zn at 0.7 Å, S at 1.5 Å", "BAs(111)B is made neutral by a partly filled outer plane, and ends, before relaxing and in 4 cells of its face, in B, As₄ at 2.1 Å, B₄ at 2.8 Å"], "other_endings": ["in the same DFT with BAs ending in As₃, B₄ at 0.7 Å, As₄ at 2.8 Å, which ranks 1.70 J/m² behind: valence offset +0.38 eV, conduction offset −1.24 eV, dipole +1.09 eV and work of separation 0.86 J/m², with a bare ionisation energy of 6.01 eV for BAs and As–O nearest across (its joined cell's furthest atom, of Zn, moved 1.32 Å; less sure, for a field in a slab, next to no gap in the joined cell, states deep in a bare slab's gap, a rearranged joined cell and the start of a reaction or of mixing)", "in the same DFT with BaZnOS ending in Ba, S at 0.3 Å, Zn at 1.1 Å, O₂ at 1.5 Å, which ranks 1.79 J/m² behind: valence offset +2.24 eV, conduction offset +0.61 eV, dipole +3.04 eV and work of separation 0.91 J/m², with a bare ionisation energy of 4.62 eV for BaZnOS and B–S nearest across (its joined cell's furthest atom, of B, moved 1.83 Å; less sure, for a field in a slab, states deep in a bare slab's gap, a rearranged joined cell and a rearranged bare slab)"], "bonding": "shortest distance across 1.35 Å (B–O, the film's atom first); contacts within 1.17 times their covalent radii and 0.7 Å of both atoms' shortest: B–O 4.9 per nm² at 1.35–1.37 Å, As–Zn 6.1 per nm² at 2.31–2.67 Å", "structure": {"cell_A": [[0.0, 6.713, 0.0], [-12.189, 0.0, 0.0], [0.0, 0.0, 53.76]], "symbols": "S Ba Ba S Zn O O Zn S Ba Ba S Zn O O Zn S Ba Ba S Zn O O Zn S Ba Ba S Zn O O Zn S Ba Ba S Zn O O Zn S Ba Ba S Zn O O Zn S Ba Ba S Zn O O Zn S Ba Ba S Zn O O Zn S Ba Ba S Zn O O Zn S Ba Ba S Zn O O Zn B B B As As As As B B B B As As As As B B B B As As As As B B B B As As As As B B B B As As As As B B B B As As As As B B B B As As As As B B B B As As As As B B B B As As As As B B B B As As As As B B B B As As As As B B B B As As As As B B B B As As As As B B B B As As As As B B B B As As As As B B B B As As As As B", "substrate_atoms": 80, "positions_from_the_learned_potential_A": [[-4.57, 3.46, 6.96], [-1.52, 2.95, 7.55], [-4.57, 0.07, 8.21], [-1.53, 6.02, 8.3], [-4.57, 3.24, 9.23], [-3.03, 2.08, 9.71], [-6.12, 2.08, 9.71], [-1.52, 0.82, 10.03], [-4.57, 5.02, 10.78], [-1.52, 3.99, 11.16], [-4.57, 1.37, 11.94], [-1.53, 0.29, 12.29], [-4.57, 4.47, 13.05], [-3.05, 3.26, 13.42], [-6.09, 3.26, 13.42], [-1.52, 2.05, 13.79], [-4.57, 6.21, 14.57], [-1.52, 5.15, 14.9], [-4.57, 2.52, 15.7], [-1.52, 1.46, 16.03], [-4.57, 5.62, 16.81], [-3.05, 4.41, 17.18], [-6.09, 4.41, 17.18], [-1.52, 3.2, 17.55], [-4.57, 0.65, 18.33], [-1.52, 6.3, 18.66], [-4.57, 3.67, 19.46], [-1.52, 2.61, 19.79], [-4.57, 0.11, 20.57], [-3.03, 5.57, 20.95], [-6.07, 5.57, 20.92], [-1.54, 4.35, 21.27], [-4.46, 1.86, 21.98], [-1.61, 0.75, 22.29], [-4.66, 4.69, 23.11], [-1.68, 3.8, 23.65], [-2.52, 2.25, 25.21], [-3.24, 0.42, 24.66], [-5.61, 6.62, 24.59], [-1.77, 5.51, 25.18], [-10.67, 3.46, 6.96], [-7.62, 2.95, 7.55], [-10.67, 0.07, 8.21], [-7.62, 6.02, 8.3], [-10.67, 3.24, 9.23], [-9.13, 2.08, 9.71], [-0.02, 2.08, 9.71], [-7.62, 0.82, 10.03], [-10.66, 5.02, 10.78], [-7.62, 3.99, 11.16], [-10.67, 1.37, 11.94], [-7.62, 0.29, 12.29], [-10.67, 4.47, 13.05], [-9.14, 3.26, 13.42], [0.0, 3.26, 13.42], [-7.62, 2.05, 13.79], [-10.67, 6.21, 14.57], [-7.62, 5.15, 14.9], [-10.67, 2.52, 15.7], [-7.62, 1.46, 16.03], [-10.67, 5.62, 16.81], [-9.14, 4.41, 17.18], [0.0, 4.41, 17.18], [-7.62, 3.2, 17.55], [-10.67, 0.65, 18.33], [-7.62, 6.3, 18.66], [-10.67, 3.67, 19.46], [-7.62, 2.61, 19.79], [-10.65, 0.06, 20.66], [-9.17, 5.51, 20.86], [-0.02, 5.55, 21.02], [-7.61, 4.4, 21.35], [-10.79, 1.69, 22.4], [-7.42, 0.9, 22.45], [-10.51, 4.72, 23.23], [-7.53, 3.77, 23.58], [-10.22, 1.05, 24.68], [-8.91, 6.54, 24.16], [-11.94, 6.01, 25.09], [-7.54, 5.59, 25.07], [-3.77, 5.77, 46.78], [-6.69, 0.66, 46.8], [-3.77, 2.27, 46.78], [-5.77, 2.47, 46.65], [-2.61, 0.66, 46.67], [-5.78, 5.58, 46.64], [-2.69, 4.02, 46.59], [-2.69, 0.66, 44.5], [-5.74, 2.35, 44.5], [-2.68, 4.02, 44.44], [-5.74, 5.69, 44.5], [-4.7, 4.02, 43.8], [-7.75, 5.69, 43.81], [-4.71, 0.67, 43.81], [-7.75, 2.35, 43.81], [-7.74, 5.7, 41.75], [-4.7, 4.02, 41.75], [-7.74, 2.34, 41.75], [-4.7, 0.66, 41.75], [-3.67, 5.7, 41.07], [-6.71, 0.66, 41.07], [-3.67, 2.34, 41.07], [-6.71, 4.02, 41.07], [-6.73, 0.66, 38.99], [-3.68, 5.7, 38.99], [-6.73, 4.02, 38.99], [-3.68, 2.34, 38.99], [-2.65, 0.66, 38.31], [-5.7, 2.34, 38.31], [-2.65, 4.02, 38.31], [-5.7, 5.7, 38.31], [-5.71, 2.34, 36.24], [-2.66, 0.66, 36.24], [-5.71, 5.7, 36.24], [-2.66, 4.02, 36.24], [-7.73, 5.7, 35.56], [-4.68, 4.02, 35.56], [-7.73, 2.34, 35.56], [-4.68, 0.66, 35.56], [-4.7, 4.02, 33.49], [-1.65, 2.34, 33.49], [-4.7, 0.66, 33.49], [-1.65, 5.7, 33.49], [-6.71, 0.66, 32.81], [-3.67, 5.7, 32.81], [-6.71, 4.02, 32.81], [-3.67, 2.34, 32.81], [-3.66, 5.68, 30.77], [-6.69, 0.65, 30.73], [-3.68, 2.33, 30.77], [-6.7, 4.0, 30.73], [-5.67, 2.33, 30.02], [-2.65, 0.66, 30.12], [-5.65, 5.67, 30.06], [-2.65, 4.0, 30.13], [-2.68, 0.66, 28.08], [-5.68, 2.34, 27.93], [-2.7, 3.95, 28.11], [-5.62, 5.64, 27.98], [-4.59, 3.96, 27.16], [-1.63, 2.32, 27.39], [-4.64, 0.63, 27.31], [-1.75, 5.65, 27.49], [-4.52, 0.31, 25.23], [-9.87, 2.41, 46.78], [-0.59, 4.02, 46.8], [-9.86, 5.63, 46.78], [-11.87, 5.82, 46.65], [-8.7, 4.02, 46.67], [-11.87, 2.22, 46.64], [-8.79, 0.67, 46.59], [-8.78, 4.02, 44.5], [-11.83, 5.71, 44.5], [-8.78, 0.66, 44.44], [-11.83, 2.33, 44.5], [-10.79, 0.66, 43.8], [-1.65, 2.34, 43.81], [-10.8, 4.02, 43.81], [-1.65, 5.71, 43.81], [-1.65, 2.34, 41.75], [-10.79, 0.66, 41.75], [-1.65, 5.7, 41.75], [-10.79, 4.02, 41.75], [-9.76, 2.34, 41.07], [-0.62, 4.02, 41.07], [-9.76, 5.7, 41.07], [-0.62, 0.66, 41.07], [-0.63, 4.02, 38.99], [-9.77, 2.34, 38.99], [-0.63, 0.66, 38.99], [-9.77, 5.7, 38.99], [-8.75, 4.02, 38.31], [-11.79, 5.7, 38.31], [-8.75, 0.66, 38.31], [-11.79, 2.34, 38.31], [-11.81, 5.7, 36.24], [-8.76, 4.02, 36.24], [-11.81, 2.34, 36.24], [-8.76, 0.66, 36.24], [-1.64, 2.34, 35.56], [-10.78, 0.66, 35.56], [-1.64, 5.7, 35.56], [-10.78, 4.02, 35.56], [-10.79, 0.66, 33.49], [-7.74, 5.7, 33.49], [-10.79, 4.02, 33.49], [-7.74, 2.34, 33.49], [-0.62, 4.02, 32.81], [-9.76, 2.34, 32.81], [-0.62, 0.66, 32.81], [-9.76, 5.7, 32.81], [-9.75, 2.34, 30.74], [-0.61, 4.02, 30.72], [-9.74, 5.7, 30.73], [-0.61, 0.68, 30.73], [-11.75, 5.72, 30.05], [-8.72, 4.01, 30.06], [-11.76, 2.36, 30.03], [-8.7, 0.67, 30.06], [-8.65, 4.0, 28.01], [-11.87, 5.69, 27.97], [-8.6, 0.69, 28.01], [-11.76, 2.38, 27.91], [-10.53, 0.85, 27.17], [-7.62, 5.67, 27.38], [-10.63, 4.02, 27.19], [-7.66, 2.35, 27.18], [-11.41, 5.77, 26.3]], "relaxed_positions_A": [[-4.57, 3.46, 6.96], [-1.52, 2.95, 7.55], [-4.57, 0.07, 8.21], [-1.53, 6.02, 8.3], [-4.57, 3.24, 9.23], [-3.03, 2.08, 9.71], [-6.12, 2.08, 9.71], [-1.52, 0.82, 10.03], [-4.57, 5.02, 10.78], [-1.52, 3.99, 11.16], [-4.57, 1.37, 11.94], [-1.53, 0.29, 12.29], [-4.57, 4.47, 13.05], [-3.05, 3.26, 13.42], [-6.09, 3.26, 13.42], [-1.52, 2.05, 13.79], [-4.57, 6.21, 14.57], [-1.52, 5.15, 14.9], [-4.57, 2.52, 15.7], [-1.52, 1.46, 16.03], [-4.57, 5.62, 16.81], [-3.05, 4.41, 17.18], [-6.09, 4.41, 17.18], [-1.52, 3.2, 17.55], [-4.57, 0.65, 18.33], [-1.52, 6.3, 18.66], [-4.57, 3.67, 19.46], [-1.52, 2.61, 19.79], [-4.6, 0.12, 20.58], [-3.09, 5.56, 20.93], [-6.16, 5.58, 20.99], [-1.56, 4.4, 21.28], [-4.61, 1.81, 22.07], [-1.54, 0.87, 22.48], [-4.6, 4.73, 23.02], [-1.62, 3.92, 23.67], [-2.74, 2.98, 25.57], [-3.35, -0.09, 24.68], [-5.74, 6.46, 24.68], [-1.59, 5.73, 25.26], [-10.67, 3.46, 6.96], [-7.62, 2.95, 7.55], [-10.67, 0.07, 8.21], [-7.62, 6.02, 8.3], [-10.67, 3.24, 9.23], [-9.13, 2.08, 9.71], [-0.02, 2.08, 9.71], [-7.62, 0.82, 10.03], [-10.66, 5.02, 10.78], [-7.62, 3.99, 11.16], [-10.67, 1.37, 11.94], [-7.62, 0.29, 12.29], [-10.67, 4.47, 13.05], [-9.14, 3.26, 13.42], [0.0, 3.26, 13.42], [-7.62, 2.05, 13.79], [-10.67, 6.21, 14.57], [-7.62, 5.15, 14.9], [-10.67, 2.52, 15.7], [-7.62, 1.46, 16.03], [-10.67, 5.62, 16.81], [-9.14, 4.41, 17.18], [0.0, 4.41, 17.18], [-7.62, 3.2, 17.55], [-10.67, 0.65, 18.33], [-7.62, 6.3, 18.66], [-10.67, 3.67, 19.46], [-7.62, 2.61, 19.79], [-10.7, 0.14, 20.61], [-9.18, 5.6, 21.02], [-0.05, 5.61, 21.03], [-7.69, 4.37, 21.29], [-10.71, 1.92, 22.02], [-7.64, 0.8, 22.45], [-10.75, 4.83, 23.17], [-7.78, 3.81, 23.68], [-8.96, 2.29, 25.36], [-9.72, 7.26, 24.69], [-12.06, 6.66, 24.7], [-7.23, 5.34, 25.29], [-3.81, 5.42, 46.91], [-6.73, 0.32, 46.93], [-3.81, 1.93, 46.92], [-5.81, 2.12, 46.78], [-2.65, 0.32, 46.81], [-5.82, 5.23, 46.78], [-2.73, 3.68, 46.72], [-2.73, 0.32, 44.64], [-5.77, 2.0, 44.64], [-2.72, 3.67, 44.58], [-5.77, 5.34, 44.64], [-4.74, 3.67, 43.94], [-7.79, 5.35, 43.95], [-4.74, 0.32, 43.95], [-7.78, 2.0, 43.95], [-7.78, 5.35, 41.88], [-4.73, 3.67, 41.88], [-7.78, 1.99, 41.88], [-4.73, 0.31, 41.88], [-3.71, 5.35, 41.2], [-6.75, 0.31, 41.2], [-3.71, 1.99, 41.2], [-6.75, 3.67, 41.2], [-6.77, 0.31, 39.13], [-3.72, 5.35, 39.13], [-6.77, 3.67, 39.13], [-3.72, 1.99, 39.13], [-2.69, 0.31, 38.45], [-5.74, 1.99, 38.45], [-2.69, 3.67, 38.45], [-5.74, 5.35, 38.45], [-5.75, 1.99, 36.38], [-2.7, 0.31, 36.38], [-5.75, 5.35, 36.38], [-2.7, 3.67, 36.38], [-7.77, 5.35, 35.7], [-4.72, 3.67, 35.7], [-7.77, 1.99, 35.7], [-4.72, 0.31, 35.7], [-4.73, 3.67, 33.62], [-1.69, 1.99, 33.62], [-4.73, 0.31, 33.62], [-1.69, 5.35, 33.62], [-6.75, 0.31, 32.94], [-3.71, 5.35, 32.94], [-6.75, 3.67, 32.94], [-3.71, 1.99, 32.94], [-3.7, 5.35, 30.89], [-6.75, 0.31, 30.85], [-3.71, 1.99, 30.88], [-6.74, 3.67, 30.86], [-5.72, 1.99, 30.15], [-2.67, 0.32, 30.22], [-5.69, 5.34, 30.19], [-2.67, 3.67, 30.25], [-2.66, 0.31, 28.16], [-5.68, 1.99, 28.03], [-2.66, 3.66, 28.23], [-5.68, 5.34, 28.11], [-4.6, 3.65, 27.35], [-1.64, 2.0, 27.48], [-4.64, 0.29, 27.4], [-1.62, 5.32, 27.55], [-4.55, 0.01, 25.3], [-9.9, 2.06, 46.91], [-0.63, 3.67, 46.93], [-9.9, 5.28, 46.92], [-11.91, 5.48, 46.78], [-8.74, 3.67, 46.81], [-11.91, 1.87, 46.78], [-8.82, 0.32, 46.72], [-8.82, 3.67, 44.64], [-11.87, 5.36, 44.64], [-8.82, 0.32, 44.58], [-11.87, 1.99, 44.64], [-10.83, 0.32, 43.94], [-1.69, 1.99, 43.95], [-10.84, 3.68, 43.95], [-1.69, 5.36, 43.95], [-1.69, 1.99, 41.88], [-10.83, 0.31, 41.88], [-1.69, 5.35, 41.88], [-10.83, 3.67, 41.88], [-9.8, 1.99, 41.2], [-0.66, 3.67, 41.2], [-9.8, 5.35, 41.2], [-0.66, 0.31, 41.2], [-0.67, 3.67, 39.13], [-9.81, 1.99, 39.13], [-0.67, 0.31, 39.13], [-9.81, 5.35, 39.13], [-8.78, 3.67, 38.45], [-11.83, 5.35, 38.45], [-8.78, 0.31, 38.45], [-11.83, 1.99, 38.45], [-11.84, 5.35, 36.38], [-8.8, 3.67, 36.38], [-11.84, 1.99, 36.38], [-8.8, 0.31, 36.38], [-1.67, 1.99, 35.7], [-10.82, 0.31, 35.7], [-1.67, 5.35, 35.7], [-10.82, 3.67, 35.7], [-10.83, 0.31, 33.62], [-7.78, 5.35, 33.62], [-10.83, 3.67, 33.62], [-7.78, 1.99, 33.62], [-0.66, 3.67, 32.94], [-9.8, 1.99, 32.94], [-0.66, 0.31, 32.94], [-9.8, 5.35, 32.94], [-9.8, 2.0, 30.88], [-0.65, 3.67, 30.88], [-9.79, 5.35, 30.88], [-0.65, 0.31, 30.86], [-11.79, 5.33, 30.19], [-8.77, 3.68, 30.22], [-11.81, 2.0, 30.17], [-8.77, 0.32, 30.2], [-8.77, 3.66, 28.18], [-11.77, 5.31, 28.1], [-8.78, 0.33, 28.13], [-11.78, 2.02, 28.08], [-10.8, 0.3, 27.43], [-7.73, 5.35, 27.54], [-10.7, 3.64, 27.29], [-7.75, 2.01, 27.43], [-10.9, 7.02, 25.32]], "largest_force_eV_per_A": 0.029}, "notes_on_the_results": {"warnings": ["Alone, the slab of BAs has states deep in its gap, as a face that isn't fully reconstructed does. Its bare levels, the dipole and the work may therefore be far from a real surface's, and so may the line-up where the crystals hardly bond.", "The joined cell has rearranged, moving an atom of Zn in BaZnOS by 2.8 Å and an atom of B in BAs by 3.4 Å, and another search could end elsewhere.", "The crystals have begun to react or mix, and the values include that. These atoms have lost at least half of their shortest bonds to their own crystal, and are bonded to the other: 3 Zn of BaZnOS (from O to As) and 4 O of BaZnOS (from Zn to B).", "Alone, the slab of BAs has rearranged, moving an atom of B by 2.4 Å. Its bare levels are that slab's, and the work is measured against it."]}, "run_times": ["structure search with the learned potential PET-MAD and D3 (208 atoms): 634 s on 16 vCPUs (AMD EPYC).", "r²SCAN+rVV10 potentials and edges of a bulk crystal in our DFT code, 2 runs (2 to 8 atoms): 4 to 7 s each on 16 vCPUs (AMD EPYC, Intel Xeon).", "HSE06 band edges of a bulk crystal in our DFT code, 2 runs (2 to 8 atoms): 8 to 10 s each on 16 vCPUs (AMD EPYC, Intel Xeon).", "r²SCAN+rVV10 relaxation of a slab in our DFT code, 8 runs (80 to 208 atoms): 139 to 3,209 s each on 16 vCPUs (AMD EPYC, Intel Xeon).", "r²SCAN+rVV10 single point of a slab in our DFT code, 7 runs (80 to 208 atoms): 32 to 294 s each on 16 vCPUs (AMD EPYC, Intel Xeon)."]}